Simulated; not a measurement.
{"property": "local vibrational modes of a defect", "host": "α-quartz SiO₂", "formula": "SiO2", "defect": "Al on a site of Si paired with C on a site of Si", "symbol": "Al_Si–C_Si", "charge": "-1", "space_group_of_the_host": "P3_221", "series": ["Local modes of C on a site of Si paired with another defect, in α-quartz SiO₂", "Local modes of Al_Si–C_Si in α-quartz SiO₂, by charge", "Local modes of Al_Si–C_Si(-1) across hosts"], "method": "Every value is calculated by DFT, and not measured, in the plane-wave PAW program VASP 6.6.1, and is in the meta-GGA r²SCAN unless it's under another method's name. The cell has 72 sites, on the lattice of r²SCAN in our DFT code, with one mean-value k-point, a cutoff of 500 eV and the PAW files Al, C_GW_new, O_GW_new and Si. Its charge has a uniform background, and its forces no correction for that. Each run began with a rough one in PBEsol, from neutral atoms, whose mismatch in charge can set off a BRMIX warning there. The form and spin that it starts from were the lowest at this charge in HSE06, in a search of many sites, shapes and spins in our DFT code, on an earlier build, in which this charge is stable for some Fermi levels. That leaves out states whose carrier spreads into the host's bands. Such a search misses a lower form in about 4% of cases. r²SCAN relaxed that start, and moved the light atom (C#1) by ±0.02 Å along three axes. The other force constants began as the perfect supercell's in r²SCAN, with guessed springs for new bonds. Those that a local mode needs were then calculated, by further moves along it, until at least 95% of it lay along calculated moves. That analysis is by our own code. To compare methods, the screened hybrid HSE06 and the GGAs PBEsol and RPBE were each set to relax the defect in that cell, and to move it there along the highest of those modes, up to three (only the highest of a degenerate set), allowing for a small change in their shape. All keep that one lattice. Each method's own would change its values. There is no dispersion term, spin–orbit coupling, temperature or zero-point expansion of the lattice.", "lab_check": "For modes of heavier atoms, r²SCAN passed a check against 45 measured lines in semiconductors, with none in an oxide. It found no mode for one. Its harmonic values of the rest were 2.0% off on average and 9% at worst, and its changes between defects in one host were 8% off, with the right sign in 269 of the 270 that were over 3%. HSE06 was about 2% off, and PBEsol and RPBE 3 to 4% too low. Over both H and heavier atoms, 45 isotope shifts were 4.6% off. Most of the measured lines were read in abstracts, reviews and tables, and no mode in a gap of the host's bands was among them.", "known_error": "In 95 defects in oxides, nitrides and other crystals with wide gaps, a cell of about twice this size changed local modes by 0.5% on average and 2.6% at most, but for one that relaxed otherwise. A 2×2×2 k-mesh changed those of about 120 defects by 0.2% on average and 3% at most. Harder PAW files at 950 eV changed 115 defects' modes by 0.5% on average and 7% at most. Moving every atom changed three defects' by at most 0.2%. A mode near a band's edge can count as local in one cell and not in another, and one can be missed if it's weakly localised, above all in a gap, or if it lies mostly on a displaced neighbour. Under 1,000 cm⁻¹ HSE06's values, which come from its forces, are now and then rough. ", "definitions": "A local mode here lies outside the perfect crystal's phonon bands (over 1% above their top, or in a gap and 2.5% clear of them), and has at least 30% of its kinetic energy on the light atoms and their neighbours. The defect's other atoms may have modes of their own, which are given apart, and only where they were calculated and lie over 2% above the bands. The point group is that of the atoms within about 3 Å of the defect, to 0.05 Å. Modes that it makes degenerate are given as one, at their mean, since the cell's shape and its k-points can split them, and can lower the point group too. Wavenumbers are harmonic unless they're called anharmonic, and are for each element's commonest isotope. Whether a mode shows in infrared absorption or Raman scattering isn't calculated. A light atom's force constants and own wavenumbers are with every other atom held, along its three principal axes, and aren't lines of a spectrum. Its quartiles are those of the wavenumbers among which its kinetic energy along that axis is shared once all atoms move. Inside the host's bands these are rough, since they rest mostly on the perfect crystal's force constants, and are no sharp lines. A small v is a vacancy.", "notes": ["RPBE has no value for a mode that may mix strongly with others in that method, or that it found unstable."], "structure_in_r²SCAN": {"shape": "One Al lies on a 4-fold site of Si, with 4 O at 1.73 to 1.77 Å. One C lies on a 4-fold site of Si, with 4 O at 1.32 to 1.43 Å. Those two atoms are 2.90 Å apart.", "point_group": "C1", "atoms_Å": {"C#1": "0.000 0.000 0.000", "O#2": "0.732 -0.416 1.021", "O#3": "-0.857 -0.999 -0.511", "O#4": "-0.856 1.065 0.368", "O#5": "0.821 0.437 -1.081", "Al#6": "1.353 -1.927 1.700", "Si#7": "1.318 1.859 -1.694", "Si#8": "-0.965 -2.136 -1.662", "Si#9": "-1.018 2.057 1.651"}, "largest_force_left_eV/Å": 0.005}, "electrons_in_r²SCAN": {"net_spin_μB": 0, "least_gap_within_one_spin_at_the_k_point_eV": 6.45, "energies_of_other_net_spins_above_it_unrelaxed_eV": {"2 μB": 6.75}}, "top_of_the_host's_phonon_bands_in_r²SCAN": "1226 cm⁻¹, from the force constants of a perfect cell of 144 sites. Those lack the long-range field of the longest longitudinal optical waves, which may lie higher, or in a gap. Without that field a gap among the optical bands can also close, and a mode in it then isn't listed.", "local_modes": [{"r²SCAN_wavenumber_cm⁻¹": 1268, "degeneracy": 1, "lies": "3% above the host's phonon bands, but so near them that the longest longitudinal optical waves, which the cell lacks, may reach it", "motion": "It mainly stretches O#2–C#1.", "shares_of_its_kinetic_energy": {"C#1": 0.41, "O#2": 0.29}, "moves_for_a_longest_of_1": {"C#1": "-0.56 0.37 -0.74", "O#2": "0.39 -0.33 0.53", "O#3": "-0.01 -0.14 -0.03", "O#4": "-0.01 0.08 0.13", "O#5": "0.11 0.07 -0.06", "Si#7": "-0.05 -0.09 0.04", "Si#8": "0.00 0.09 0.05", "Si#9": "-0.04 -0.04 -0.10"}, "changes_of_bonds_with_those_moves": {"C#1–O#2": 1.73, "C#1–O#3": -0.23, "C#1–O#4": -0.33, "C#1–O#5": -0.22}, "direction_of_C#1's_move": "42° from the c axis", "isotopes_in_r²SCAN": [{"change": "¹³C in place of ¹²C at C#1", "wavenumber_cm⁻¹": 1250, "shift_cm⁻¹": -18.3}, {"change": "¹⁸O in place of ¹⁶O at O#2", "wavenumber_cm⁻¹": 1249, "shift_cm⁻¹": -18.9}], "by_method_cm⁻¹": {"r²SCAN": 1268, "HSE06": 1301, "PBEsol": 1252, "RPBE": 1233}, "methods'_range_as_%_of_their_mean": 5.4}, {"r²SCAN_wavenumber_cm⁻¹": 972, "degeneracy": 1, "lies": "in the gap between the host's phonon bands, from 861 to 1062 cm⁻¹", "shares_of_its_kinetic_energy": {"O#5": 0.33, "C#1": 0.23, "O#3": 0.14, "Si#7": 0.12, "Si#9": 0.03}, "moves_for_a_longest_of_1": {"C#1": "-0.31 0.77 0.50", "O#2": "0.14 -0.06 -0.19", "O#3": "0.03 -0.46 -0.48", "O#4": "0.05 0.15 0.14", "O#5": "-0.29 -0.86 0.42", "Si#7": "0.15 0.39 -0.17", "Si#8": "0.03 0.11 0.15", "Si#9": "0.02 -0.15 -0.15"}, "changes_of_bonds_with_those_moves": {"C#1–O#3": 1.03, "C#1–O#4": -0.78, "C#1–O#5": -0.43}, "direction_of_C#1's_move": "59° from the c axis", "isotopes_in_r²SCAN": [{"change": "¹³C in place of ¹²C at C#1", "wavenumber_cm⁻¹": 968, "shift_cm⁻¹": -4.3}, {"change": "¹⁸O in place of ¹⁶O at O#5", "wavenumber_cm⁻¹": 963, "shift_cm⁻¹": -9.5}], "by_method_cm⁻¹": {"r²SCAN": 972, "HSE06": 990, "PBEsol": 954, "RPBE": 933}, "methods'_range_as_%_of_their_mean": 6.0}, {"r²SCAN_wavenumber_cm⁻¹": 957, "degeneracy": 1, "lies": "in the gap between the host's phonon bands, from 861 to 1062 cm⁻¹", "shares_of_its_kinetic_energy": {"C#1": 0.39, "O#4": 0.2, "O#5": 0.14, "Si#7": 0.06, "O#2": 0.04, "Si#9": 0.02}, "moves_for_a_longest_of_1": {"C#1": "-0.06 -0.83 -0.55", "O#2": "-0.02 0.27 -0.04", "O#3": "0.12 0.08 -0.01", "O#4": "-0.10 0.47 0.41", "O#5": "-0.17 -0.31 0.37", "Al#6": "0.01 -0.06 0.01", "Si#7": "0.11 0.17 -0.14", "Si#8": "-0.01 0.09 0.06", "Si#9": "0.03 -0.07 -0.13"}, "changes_of_bonds_with_those_moves": {"C#1–O#3": -0.95, "C#1–O#4": 1.25, "C#1–O#5": -0.61}, "direction_of_C#1's_move": "56° from the c axis", "isotopes_in_r²SCAN": [{"change": "¹³C in place of ¹²C at C#1", "wavenumber_cm⁻¹": 944, "shift_cm⁻¹": -13.2}], "by_method_cm⁻¹": {"r²SCAN": 957, "HSE06": 1010, "PBEsol": 942}, "methods'_range_as_%_of_their_mean": 7.0}, {"r²SCAN_wavenumber_cm⁻¹": 936, "degeneracy": 1, "lies": "in the gap between the host's phonon bands, from 861 to 1062 cm⁻¹", "shares_of_its_kinetic_energy": {"O#4": 0.26, "O#3": 0.22, "Si#8": 0.16, "C#1": 0.13, "Si#9": 0.13, "O#2": 0.04}, "moves_for_a_longest_of_1": {"C#1": "0.42 0.68 0.16", "O#2": "-0.09 -0.36 -0.05", "O#3": "0.22 0.60 0.65", "O#4": "-0.45 0.60 0.65", "O#5": "0.04 -0.17 -0.19", "Al#6": "0.00 0.05 -0.01", "Si#7": "-0.04 -0.04 0.07", "Si#8": "-0.07 -0.42 -0.40", "Si#9": "0.11 -0.34 -0.38"}, "changes_of_bonds_with_those_moves": {"C#1–O#2": -0.12, "C#1–O#4": 0.6, "C#1–O#5": -0.22}, "isotopes_in_r²SCAN": [{"change": "¹³C in place of ¹²C at C#1", "wavenumber_cm⁻¹": 926, "shift_cm⁻¹": -10.1}]}, {"r²SCAN_wavenumber_cm⁻¹": 917, "degeneracy": 1, "lies": "in the gap between the host's phonon bands, from 861 to 1062 cm⁻¹", "shares_of_its_kinetic_energy": {"C#1": 0.65, "O#5": 0.07, "O#3": 0.07, "Si#9": 0.03, "O#2": 0.02, "O#4": 0.02}, "moves_for_a_longest_of_1": {"C#1": "-0.82 -0.28 0.51", "O#2": "0.12 0.03 -0.10", "O#3": "0.22 0.18 0.04", "O#4": "0.10 0.11 0.05", "O#5": "0.21 0.09 -0.19", "Si#7": "-0.03 0.05 -0.02", "Si#9": "0.00 -0.09 -0.09"}, "changes_of_bonds_with_those_moves": {"C#1–O#3": -0.79, "C#1–O#4": -0.38, "C#1–O#5": 1.23}, "direction_of_C#1's_move": "60° from the c axis", "isotopes_in_r²SCAN": [{"change": "¹³C in place of ¹²C at C#1", "wavenumber_cm⁻¹": 893, "shift_cm⁻¹": -24.4}]}], "light_atoms_in_r²SCAN": [{"atom": "C#1", "neighbours_Å": {"O#2": 1.323, "O#3": 1.412, "O#4": 1.415, "O#5": 1.425}, "principal_axes": [{"axis": "-0.55 0.36 -0.75", "force_constant_eV/Å²": 49.0, "own_wavenumber_cm⁻¹": 1054, "quartiles_cm⁻¹": [850, 1100, 1270]}, {"axis": "-0.04 0.89 0.46", "force_constant_eV/Å²": 36.3, "own_wavenumber_cm⁻¹": 906, "quartiles_cm⁻¹": [940, 960, 970]}, {"axis": "0.83 0.28 -0.48", "force_constant_eV/Å²": 32.3, "own_wavenumber_cm⁻¹": 856, "quartiles_cm⁻¹": [920, 920, 920]}]}], "bonds_by_method_Å": {"C#1–O#2": {"r²SCAN": 1.323, "HSE06": 1.321, "PBEsol": 1.327, "RPBE": 1.332}}, "host_crystal": {"primitive_cell_Å": ["4.9192 0.0000 0.0000", "-2.4596 4.2602 0.0000", "0.0000 0.0000 5.4160"], "supercell_matrices": {"72 sites": [[-1, -2, -1], [1, 2, -1], [2, 0, -1]]}}, "run_times": ["r²SCAN relaxation, force constants and local modes, in VASP, in the small cell (72 atoms): 3,098 s on 16 vCPUs (Intel Xeon).", "HSE06 relaxation and displacements, in VASP, in the small cell (72 atoms): 3,244 s on 16 vCPUs (AMD EPYC).", "PBEsol relaxation and displacements, in VASP, in the small cell (72 atoms): 348 s on 16 vCPUs (AMD EPYC).", "RPBE relaxation and displacements, in VASP, in the small cell (72 atoms): 625 s on 16 vCPUs (AMD EPYC).", "r²SCAN single point at another spin, in VASP, in the small cell (72 atoms): 234 s on 16 vCPUs (Intel Xeon)."]}